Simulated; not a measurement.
{"material": "C2/m Al₂O₃(100) on P2₁/c Ba₂TiO₄(010)", "family": "junctions of semiconductors and insulators", "design": {"substrate": "Ba2TiO4", "film": "Al2O3 C2/m", "fit": 1}, "method": "One abrupt interface between two stoichiometric slabs in vacuum, at 0 K, with the film strained to the substrate. Indices are on the axes of each space group's standard setting. Each crystal was relaxed beforehand in r²SCAN+rVV10 in VASP. The learned potential PET-MAD ranked its faces and endings, and with D3 chose the arrangement, and but for magnetic metals and some other magnets set the film's thinning and inner displacements and each slab's far face, which DFT holds as they are. r²SCAN+rVV10 in our DFT code (PAW, 480 eV, dipole correction) relaxed up to 6 Å on each side of the interface, and the same atoms of each slab alone, for up to three pairs of endings. The values are those of the pair with the highest work of separation less the cost of its two cuts, which is the potential's less what the bare slabs gain in DFT. Band edges are those of the unstrained bulk crystals in HSE06, plus any spin–orbit shift from r²SCAN in VASP, lined up by the atoms' potentials in each slab's middle, and followed to the interface along any field there.", "check_against_measurements": {"summary": "The valence offsets were compared with published measurements on 103 pairs, whatever face was measured, and the conduction offsets on 40, many of them derived from measured gaps. They were 0.91 and 0.93 eV off (root mean square). Half of the valence offsets were within 0.38 eV, but 19 missed by over 1 eV, and the worst by 3.9 eV. Sorted afterwards, those with a face that is said to be made neutral by a partly filled plane, or with a warning of a field, did no better than predicting no change, and those with a gap of over 6 eV were about 1.2 eV off. The work and the dipole are unchecked. About a fifth of the library was added after this comparison: most of its magnets, ordered alloys and semimetals, every crystal of over 24 atoms, and those with Pr, Nd or a noble gas.", "properties": {"valence offset": {"bar": "missed, with a mean error in a change of 0.92 eV, against a bar of 0.35 and 1.76 for predicting no change", "least_change_taken_as_resolved": "0.95 eV"}, "conduction offset": {"bar": "missed, with a mean error in a change of 0.70 eV, against a bar of 0.35 and 1.42 for predicting no change", "least_change_taken_as_resolved": "0.95 eV"}}}, "known_limit": "Our DFT code often warns that a k-mesh, which is shifted off Γ, lacks the crystal's symmetry. For 107 bulk crystals with that warning, the HSE06 gaps were within 0.1 eV of VASP's. Its effect on the slabs is untested.", "warnings": ["Only those faces of Ba₂TiO₄ that have small cells were tried, so it may have one of lower energy.", "Nothing tests how far the two crystals would react in time, or whether this interface could be grown. Other faces, endings or oxygen contents can give very different values."], "caution": "Some of these results are doubtful; see the notes after them.", "substrate": {"formula": "Ba2TiO4", "space_group": "P2_1/c", "lattice_lengths_A": [6.095, 7.654, 11.82], "face": "(010)", "cells_in_the_ending": 1, "outer_planes_before_relaxing": "BaO, BaO₂ at 1.4 Å, TiO at 1.8 Å, TiO at 2.2 Å (the cut goes through a plane of Ba₂O₂, and leaves it partly filled, with BaO)", "on_the_relaxed_bare_face": "each element's outermost atom lies at a depth of 0.0 Å for O, 0.1 Å for Ba and 1.6 Å for Ti", "hse06_gap_eV": 5.76, "r2scan_rvv10_gap_without_spin_orbit_coupling_eV": 4.77, "spin_orbit_coupling_included": true, "bare_ionisation_energy_eV": 5.32, "bare_electron_affinity_eV": -0.44}, "film": {"formula": "Al2O3", "space_group": "C2/m", "lattice_lengths_A": [11.754, 2.903, 5.61], "face": "(100)", "cells_in_the_ending": 1, "outer_planes_before_relaxing": "AlO₂, Al at 0.9 Å, O₂ at 2.0 Å", "on_the_relaxed_bare_face": "each element's outermost atom lies at a depth of 0.0 Å for O and 0.2 Å for Al", "note": "The lattice lengths are the unstrained crystal's, and the bare levels the strained film's.", "hse06_gap_eV": 6.64, "r2scan_rvv10_gap_without_spin_orbit_coupling_eV": 5.57, "spin_orbit_coupling_included": false, "bare_ionisation_energy_eV": 7.92, "bare_electron_affinity_eV": 1.28}, "fit": "4 cells of Al₂O₃(100) on 1 of Ba₂TiO₄(010), with [011] along [100], in 63.9 Å² and 230 atoms; the film is strained by +2.1% and −3.9% in the plane and +1.4% along its normal", "values": {"valence_offset_eV": -1.44, "conduction_offset_eV": -0.56, "work_of_separation_J_per_m2": 0.78, "shortest_distance_across_A": 1.78, "interface_dipole_eV": 1.16, "alignment": "staggered (type II), with the lower conduction edge in Al₂O₃ and the higher valence edge in Ba₂TiO₄"}, "standard_errors": {}, "definitions": {"valence_offset_eV": "The film's valence edge less the substrate's.", "conduction_offset_eV": "The film's conduction edge less the substrate's.", "work_of_separation_J_per_m2": "The energy to part the interface into two relaxed slabs, with the film still strained.", "shortest_distance_across_A": "The shortest distance between an atom of the substrate and one of the film.", "interface_dipole_eV": "How far joining raises the film's levels against the substrate's, from where a common vacuum level puts them."}, "search": ["the learned potential PET-MAD, with D3's dispersion, relaxed 32 placings, and has a work of separation of 0.87 J/m² for this one", "Ba₂TiO₄ ends, before relaxing and in one cell of its face, in BaO, BaO₂ at 1.4 Å, TiO at 1.8 Å, TiO at 2.2 Å (the cut goes through a plane of Ba₂O₂, and leaves it partly filled, with BaO)", "Al₂O₃ ends, before relaxing and in one cell of its face, in AlO₂, Al at 0.9 Å, O₂ at 2.0 Å"], "other_endings": [], "bonding": "shortest distance across 1.78 Å (Al–O, the film's atom first); contacts within 1.17 times their covalent radii and 0.7 Å of both atoms' shortest: Al–O 1.6 per nm² at 1.78 Å, O–Ba 7.8 per nm² at 2.81–3.27 Å, Al–Ba 4.7 per nm² at 3.44–3.81 Å", "structure": {"cell_A": [[6.096, 0.0, 0.0], [-0.626, 10.478, 0.0], [0.0, 0.0, 56.0]], "symbols": "O Ba Ba O O Ti O O Ti O O Ba O Ba Ba O Ba O O Ti O O Ti O O Ba O Ba Ba O Ba O O Ti O O Ti O O Ba O Ba Ba O Ba O O Ti O O Ti O O Ba O Ba Ba O Ba O O Ti O O Ti O O Ba Ba O O O Al Al O O Al Al O O O O Al Al O O Al Al O O O O Al Al O O Al Al O O O O Al Al O O Al Al O O O O Al Al O O Al Al O O O O Al Al O O Al Al O O O O Al Al O O Al Al O O O O Al Al O O Al Al O O O O Al Al O O Al Al O O O O Al Al O O Al Al O O O O Al Al O O Al Al O O O O Al Al O O Al Al O O O O Al Al O O Al Al O O O O Al Al O O Al Al O O O O Al Al O O Al Al O O O O Al Al O O Al Al O O", "substrate_atoms": 70, "positions_from_the_learned_potential_A": [[0.39, 10.22, 6.85], [1.24, 2.2, 6.92], [1.26, 6.39, 8.04], [2.53, 4.06, 8.1], [4.89, 5.83, 8.25], [0.96, 9.76, 8.46], [5.38, 2.82, 8.34], [2.45, 8.73, 8.69], [4.25, 4.24, 8.76], [2.01, 0.94, 9.16], [-0.35, 9.04, 9.5], [4.63, 0.5, 9.39], [1.39, 5.98, 10.49], [1.42, 3.17, 10.58], [4.06, 7.26, 10.45], [4.08, 4.38, 10.56], [0.89, 9.66, 11.81], [5.98, 1.44, 11.9], [3.54, 9.71, 11.94], [1.1, 6.11, 12.25], [3.05, 1.96, 12.36], [-0.31, 7.2, 12.6], [4.46, 0.87, 12.71], [0.79, 4.47, 13.01], [2.63, 6.69, 13.05], [4.2, 4.45, 13.19], [0.73, 9.77, 14.31], [1.25, 2.08, 14.39], [4.22, 8.4, 14.4], [4.74, 0.71, 14.48], [1.27, 6.03, 15.6], [2.84, 3.79, 15.73], [4.68, 6.01, 15.78], [1.01, 9.61, 16.08], [5.78, 3.28, 16.19], [2.42, 8.52, 16.43], [4.37, 4.37, 16.53], [1.94, 0.77, 16.84], [-0.52, 9.03, 16.88], [4.63, 0.79, 17.01], [1.38, 5.95, 18.14], [1.48, 3.16, 18.22], [3.99, 7.32, 18.22], [4.09, 4.53, 18.3], [0.84, 9.69, 19.43], [5.99, 1.45, 19.56], [3.53, 9.71, 19.6], [1.1, 6.11, 19.91], [3.05, 1.96, 20.01], [-0.34, 7.16, 20.3], [4.46, 0.88, 20.37], [0.81, 4.46, 20.6], [2.62, 6.68, 20.73], [4.24, 4.36, 20.85], [0.65, 9.74, 21.98], [1.34, 2.03, 22.14], [4.1, 8.45, 22.07], [4.7, 0.76, 22.13], [1.13, 5.82, 23.13], [2.88, 3.95, 23.21], [4.63, 6.17, 23.86], [0.84, 9.55, 23.78], [5.69, 3.57, 23.4], [1.94, 8.11, 24.05], [4.32, 4.4, 24.2], [2.17, 0.61, 24.36], [5.23, 9.34, 24.44], [4.65, 1.21, 24.73], [3.75, 7.72, 25.72], [4.25, 3.82, 25.91], [-0.22, 6.28, 49.15], [3.24, 7.76, 49.13], [2.87, 9.64, 48.91], [4.56, 7.02, 48.24], [5.26, 8.32, 47.24], [2.85, 9.65, 47.09], [2.19, 8.32, 46.14], [5.18, 8.38, 45.35], [3.5, 7.59, 45.29], [5.65, 6.42, 45.15], [5.33, 8.28, 43.41], [0.03, 4.48, 43.24], [-0.28, 6.32, 43.24], [4.07, 8.99, 42.38], [3.43, 7.66, 41.42], [5.68, 6.39, 41.37], [0.31, 7.68, 40.41], [3.3, 7.73, 39.55], [2.98, 9.57, 39.54], [3.78, 5.76, 39.38], [3.45, 7.64, 37.63], [5.61, 6.46, 37.46], [5.3, 8.3, 37.46], [2.19, 8.34, 36.6], [2.91, 9.64, 35.64], [5.17, 8.37, 35.59], [4.52, 7.04, 34.63], [1.41, 7.09, 33.76], [-0.27, 6.31, 33.76], [3.26, 7.74, 33.6], [2.95, 9.61, 31.86], [3.74, 5.79, 31.68], [3.43, 7.63, 31.7], [0.32, 7.7, 30.91], [-0.33, 6.39, 29.95], [3.33, 7.71, 29.81], [2.68, 6.38, 28.83], [-0.31, 6.35, 28.16], [4.01, 5.81, 27.83], [0.03, 4.55, 27.86], [4.51, 3.66, 49.15], [1.87, 5.14, 49.13], [1.5, 7.02, 48.91], [3.2, 4.4, 48.24], [3.9, 5.7, 47.24], [1.48, 7.03, 47.09], [0.82, 5.7, 46.14], [3.81, 5.76, 45.35], [2.13, 4.97, 45.29], [4.29, 3.8, 45.15], [3.96, 5.67, 43.41], [4.76, 1.86, 43.24], [4.45, 3.7, 43.24], [2.71, 6.37, 42.38], [2.06, 5.04, 41.42], [4.32, 3.77, 41.37], [5.04, 5.06, 40.41], [1.93, 5.11, 39.55], [1.62, 6.95, 39.54], [2.41, 3.14, 39.38], [2.08, 5.02, 37.63], [4.24, 3.84, 37.46], [3.93, 5.68, 37.46], [0.82, 5.72, 36.6], [1.54, 7.02, 35.64], [3.8, 5.75, 35.59], [3.15, 4.42, 34.63], [0.05, 4.47, 33.76], [4.46, 3.69, 33.76], [1.89, 5.12, 33.6], [1.59, 6.98, 31.86], [2.37, 3.18, 31.66], [2.06, 5.01, 31.67], [5.03, 5.03, 30.8], [4.38, 3.76, 29.77], [1.96, 5.08, 29.76], [1.29, 3.75, 28.78], [4.34, 3.77, 27.71], [2.58, 2.96, 27.9], [4.71, 1.73, 27.74], [3.14, 1.04, 49.15], [0.5, 2.52, 49.13], [0.13, 4.4, 48.91], [1.83, 1.78, 48.24], [2.53, 3.08, 47.24], [0.11, 4.41, 47.09], [5.55, 3.08, 46.14], [2.44, 3.14, 45.35], [0.77, 2.35, 45.29], [2.92, 1.18, 45.15], [2.6, 3.05, 43.41], [2.77, 9.72, 43.24], [3.08, 1.08, 43.24], [1.34, 3.75, 42.38], [0.69, 2.42, 41.42], [2.95, 1.15, 41.37], [3.67, 2.44, 40.41], [0.56, 2.49, 39.55], [0.25, 4.33, 39.54], [1.04, 0.52, 39.38], [0.71, 2.4, 37.63], [2.87, 1.22, 37.46], [2.56, 3.06, 37.46], [5.55, 3.1, 36.6], [0.17, 4.4, 35.64], [2.43, 3.13, 35.59], [1.78, 1.8, 34.63], [4.77, 1.85, 33.76], [3.09, 1.07, 33.76], [0.53, 2.5, 33.6], [0.2, 4.35, 31.83], [0.99, 0.58, 31.72], [0.68, 2.41, 31.67], [3.69, 2.49, 30.78], [3.03, 1.1, 29.91], [0.57, 2.44, 29.75], [6.02, 1.13, 28.76], [2.96, 1.15, 28.11], [1.27, 0.36, 27.89], [2.76, 9.66, 27.81], [1.15, 8.9, 49.15], [4.6, 10.38, 49.13], [4.86, 1.78, 48.91], [-0.17, 9.64, 48.24], [1.16, 0.46, 47.24], [4.84, 1.79, 47.09], [4.18, 0.46, 46.14], [1.07, 0.52, 45.35], [4.87, 10.21, 45.29], [0.92, 9.04, 45.15], [1.23, 0.43, 43.41], [1.4, 7.1, 43.24], [1.09, 8.94, 43.24], [-0.03, 1.13, 42.38], [4.79, 10.28, 41.42], [0.96, 9.01, 41.37], [1.68, 10.3, 40.41], [4.67, 10.35, 39.55], [4.98, 1.71, 39.54], [5.15, 8.38, 39.38], [4.81, 10.26, 37.63], [0.88, 9.08, 37.46], [1.19, 0.44, 37.46], [4.18, 0.48, 36.6], [4.9, 1.78, 35.64], [1.06, 0.51, 35.59], [-0.21, 9.66, 34.63], [2.78, 9.71, 33.76], [1.1, 8.93, 33.76], [4.63, 10.36, 33.6], [4.93, 1.76, 31.83], [5.09, 8.44, 31.72], [4.78, 10.29, 31.69], [1.68, 10.33, 30.9], [1.03, 8.99, 29.94], [4.71, 10.33, 29.79], [4.04, 9.01, 28.86], [1.0, 9.01, 28.14], [5.36, 8.28, 27.91], [1.4, 7.14, 27.84]], "relaxed_positions_A": [[0.39, 10.22, 6.85], [1.24, 2.2, 6.92], [1.26, 6.39, 8.04], [2.53, 4.06, 8.1], [4.89, 5.83, 8.25], [0.96, 9.76, 8.46], [5.38, 2.82, 8.34], [2.45, 8.73, 8.69], [4.25, 4.24, 8.76], [2.01, 0.94, 9.16], [-0.35, 9.04, 9.5], [4.63, 0.5, 9.39], [1.39, 5.98, 10.49], [1.42, 3.17, 10.58], [4.06, 7.26, 10.45], [4.08, 4.38, 10.56], [0.89, 9.66, 11.81], [5.98, 1.44, 11.9], [3.54, 9.71, 11.94], [1.1, 6.11, 12.25], [3.05, 1.96, 12.36], [-0.31, 7.2, 12.6], [4.46, 0.87, 12.71], [0.79, 4.47, 13.01], [2.63, 6.69, 13.05], [4.2, 4.45, 13.19], [0.73, 9.77, 14.31], [1.25, 2.08, 14.39], [4.22, 8.4, 14.4], [4.74, 0.71, 14.48], [1.27, 6.03, 15.6], [2.84, 3.79, 15.73], [4.68, 6.01, 15.78], [1.01, 9.61, 16.08], [5.78, 3.28, 16.19], [2.42, 8.52, 16.43], [4.37, 4.37, 16.53], [1.94, 0.77, 16.84], [-0.52, 9.03, 16.88], [4.63, 0.79, 17.01], [1.38, 5.95, 18.14], [1.48, 3.16, 18.22], [3.99, 7.32, 18.22], [4.09, 4.53, 18.3], [0.84, 9.69, 19.43], [5.99, 1.45, 19.56], [3.53, 9.71, 19.6], [1.1, 6.11, 19.91], [3.05, 1.96, 20.01], [-0.34, 7.14, 20.32], [4.46, 0.88, 20.36], [0.83, 4.45, 20.61], [2.61, 6.68, 20.73], [4.24, 4.38, 20.83], [0.66, 9.72, 22.0], [1.34, 2.03, 22.11], [4.09, 8.45, 22.05], [4.7, 0.76, 22.13], [1.14, 5.82, 23.11], [2.88, 3.95, 23.21], [4.63, 6.17, 23.87], [0.84, 9.56, 23.8], [5.68, 3.57, 23.38], [1.94, 8.11, 24.1], [4.32, 4.4, 24.19], [2.16, 0.62, 24.37], [5.23, 9.35, 24.46], [4.65, 1.22, 24.69], [3.77, 7.72, 25.69], [4.26, 3.82, 25.92], [-0.21, 6.28, 49.17], [3.24, 7.76, 49.15], [2.88, 9.64, 48.93], [4.57, 7.02, 48.26], [5.27, 8.32, 47.26], [2.86, 9.65, 47.11], [2.2, 8.32, 46.16], [5.18, 8.37, 45.37], [3.51, 7.59, 45.31], [5.66, 6.42, 45.17], [5.34, 8.28, 43.43], [0.04, 4.48, 43.26], [-0.27, 6.32, 43.26], [4.08, 8.99, 42.4], [3.44, 7.66, 41.44], [5.69, 6.39, 41.39], [0.32, 7.68, 40.43], [3.31, 7.73, 39.56], [2.99, 9.57, 39.56], [3.79, 5.76, 39.4], [3.45, 7.64, 37.65], [5.62, 6.46, 37.48], [5.31, 8.3, 37.48], [2.2, 8.34, 36.62], [2.92, 9.64, 35.65], [5.18, 8.37, 35.61], [4.53, 7.04, 34.65], [1.42, 7.09, 33.78], [-0.26, 6.31, 33.78], [3.27, 7.74, 33.62], [2.95, 9.61, 31.87], [3.75, 5.79, 31.7], [3.44, 7.63, 31.71], [0.32, 7.7, 30.92], [-0.33, 6.39, 29.96], [3.34, 7.71, 29.83], [2.69, 6.38, 28.84], [-0.31, 6.35, 28.17], [4.02, 5.8, 27.86], [0.04, 4.55, 27.87], [4.52, 3.66, 49.17], [1.88, 5.14, 49.15], [1.51, 7.02, 48.93], [3.2, 4.4, 48.26], [3.91, 5.7, 47.26], [1.49, 7.03, 47.11], [0.83, 5.7, 46.16], [3.82, 5.75, 45.37], [2.14, 4.97, 45.31], [4.29, 3.8, 45.17], [3.97, 5.66, 43.43], [4.77, 1.86, 43.26], [4.46, 3.7, 43.26], [2.72, 6.37, 42.4], [2.07, 5.04, 41.44], [4.33, 3.77, 41.39], [5.05, 5.06, 40.43], [1.94, 5.11, 39.56], [1.63, 6.95, 39.56], [2.42, 3.14, 39.4], [2.09, 5.02, 37.65], [4.25, 3.84, 37.48], [3.94, 5.68, 37.48], [0.83, 5.72, 36.62], [1.55, 7.02, 35.65], [3.81, 5.75, 35.61], [3.16, 4.42, 34.65], [0.06, 4.47, 33.78], [4.47, 3.69, 33.78], [1.9, 5.12, 33.62], [1.6, 6.98, 31.88], [2.38, 3.18, 31.68], [2.07, 5.01, 31.68], [5.04, 5.03, 30.81], [4.39, 3.76, 29.79], [1.97, 5.08, 29.78], [1.3, 3.75, 28.79], [4.35, 3.77, 27.71], [2.59, 2.96, 27.92], [4.72, 1.74, 27.76], [3.15, 1.04, 49.17], [0.51, 2.52, 49.15], [0.14, 4.4, 48.93], [1.84, 1.78, 48.26], [2.54, 3.08, 47.26], [0.12, 4.41, 47.11], [5.56, 3.08, 46.16], [2.45, 3.14, 45.37], [0.77, 2.35, 45.31], [2.93, 1.18, 45.17], [2.6, 3.04, 43.43], [2.77, 9.72, 43.26], [3.09, 1.08, 43.26], [1.35, 3.75, 42.4], [0.7, 2.42, 41.44], [2.96, 1.15, 41.39], [3.68, 2.44, 40.43], [0.57, 2.49, 39.56], [0.26, 4.33, 39.56], [1.05, 0.52, 39.4], [0.72, 2.4, 37.65], [2.88, 1.22, 37.48], [2.57, 3.06, 37.48], [5.56, 3.1, 36.62], [0.18, 4.4, 35.65], [2.44, 3.13, 35.61], [1.79, 1.8, 34.65], [4.78, 1.85, 33.78], [3.1, 1.07, 33.78], [0.54, 2.5, 33.62], [0.21, 4.35, 31.85], [1.0, 0.58, 31.73], [0.69, 2.41, 31.67], [3.7, 2.49, 30.79], [3.04, 1.1, 29.92], [0.59, 2.44, 29.77], [6.02, 1.13, 28.77], [2.98, 1.15, 28.11], [1.27, 0.37, 27.91], [2.76, 9.66, 27.83], [1.15, 8.9, 49.17], [4.61, 10.38, 49.15], [4.87, 1.78, 48.93], [-0.16, 9.64, 48.26], [1.17, 0.46, 47.26], [4.85, 1.79, 47.11], [4.19, 0.46, 46.16], [1.08, 0.52, 45.37], [4.88, 10.21, 45.31], [0.93, 9.04, 45.17], [1.24, 0.43, 43.43], [1.41, 7.1, 43.26], [1.09, 8.94, 43.26], [-0.02, 1.13, 42.4], [4.8, 10.28, 41.44], [0.97, 9.01, 41.39], [1.69, 10.3, 40.43], [4.67, 10.35, 39.56], [4.99, 1.71, 39.56], [5.16, 8.38, 39.4], [4.82, 10.26, 37.65], [0.89, 9.07, 37.48], [1.2, 0.44, 37.48], [4.19, 0.48, 36.62], [4.91, 1.78, 35.65], [1.07, 0.51, 35.61], [-0.2, 9.66, 34.65], [2.79, 9.71, 33.78], [1.11, 8.93, 33.78], [4.64, 10.36, 33.62], [4.93, 1.76, 31.85], [5.1, 8.44, 31.74], [4.79, 10.29, 31.7], [1.68, 10.33, 30.9], [1.03, 8.99, 29.95], [4.72, 10.33, 29.8], [4.05, 9.01, 28.87], [1.01, 9.01, 28.14], [5.37, 8.28, 27.93], [1.4, 7.14, 27.86]], "largest_force_eV_per_A": 0.064}, "notes_on_the_results": {"warnings": ["Ba₂TiO₄'s bare levels, and so the dipole, are those of its partly filled plane, and may be far from a real surface's. So may the line-up, where the crystals hardly bond."]}, "run_times": ["structure search with the learned potential PET-MAD and D3 (230 atoms): 1,021 s on 16 vCPUs (AMD EPYC).", "r²SCAN+rVV10 potentials and edges of a bulk crystal in our DFT code, 2 runs (10 to 28 atoms): 5 to 15 s each on 16 vCPUs (AMD EPYC, Intel Xeon).", "HSE06 band edges of a bulk crystal in our DFT code (28 atoms): 9 s on 60 vCPUs (AMD EPYC).", "HSE06 band edges of a bulk crystal in our DFT code (10 atoms): 27 s on 16 vCPUs (Intel Xeon).", "r²SCAN+rVV10 relaxation of a slab in our DFT code, 3 runs (70 to 230 atoms): 90 to 914 s each on 16 vCPUs (Intel Xeon).", "r²SCAN+rVV10 single point of a slab in our DFT code, 3 runs (70 to 230 atoms): 49 to 348 s each on 16 vCPUs (Intel Xeon)."]}